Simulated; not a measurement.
{"formula": "Ba3YTc2O9", "space_group": "P6_3/mmc", "property": "orbital make-up of the electronic states", "method": {"name": "r²SCAN, with Löwdin's projections of the states", "program": "our DFT code", "known_error": "In our tests on 61 crystals, our DFT code and VASP agreed within 0.05 eV on a centre and 1 point on a share nine times in ten, but another choice of orbitals often changes a share by 10 to 60% of itself, and typically moves a centre by 0.1 eV, or by 0.3 for an early metal's d and 0.7 for a metal's p."}, "notes": ["Our DFT code projects the states on free atoms' orbitals, made orthogonal by Löwdin's method, and our own script averages over energy, so counts and shares are approximate.", "A shell's centre is the mean energy of the middle 80% of its filled states, over all its element's atoms, and its marks are the means around their 10% and 90% points. Its count includes its share of the bonds, so a formally empty shell has one too.", "What a shell has below the lowest energy that is counted, as in the 2s bands of N, O and F, is left out, so its count can be short.", "Energies are from the Fermi level, and states are counted down to −12 eV, or −17 for Ba 5p. A shell may have gaps between its marks, so its centre is a mean and needn't be a level. Weight in a distant band can pull a mark far out, and the centre too.", "Densities of states are of both spins, and are converged to about 5%, except beside narrow peaks and in dips. Those at the Fermi level are averaged over about 0.1 eV, so beside a steep edge they take in its tail.", "The rest of the states lies in shells that aren't named, such as most elements' outer s, or in no orbital, as between the atoms. Most metals' empty p shells aren't projected on, so their neighbours' counts and shares take in part of that weight.", "The empty d shell of Ba is projected on for the shares, and not for the counts.", "The d shells of Ba and Y are wide enough to take in part of the neighbours' states, so their weight in the filled states and at the Fermi level can be too high.", "These states are calculated without spin–orbit coupling, which would split Ba 5p.", "The remaining notes are on the crystal's structure and ground state.", "Without a U, r²SCAN can turn an insulating oxide or halide with moments into a metal.", "r²SCAN can give a metal moments that are too large, or that the real one lacks, and can choose the wrong order."], "caution": "The crystal's structure or ground state is in some doubt; see the notes after the results.", "structure": {"cell": {"a": 5.927, "c": 14.401}, "sites": [["Ba", "2b", 0, 0, 0.25], ["Ba", "4f", "1/3", "2/3", 0.0987], ["Y", "2a", 0, 0, 0], ["Tc", "4f", "1/3", "2/3", 0.6639], ["O", "6h", 0.5082, 0.0164, 0.25], ["O", "12k", 0.1759, 0.3518, 0.5895]], "relaxed_in": "r²SCAN", "starting_structure": "a guess, made by putting other elements into another crystal's structure, and relaxing or resizing it with learned potentials"}, "values": {"filled_shells": {"Ba 5p": {"electrons_per_atom": 5.9, "centre_eV": -12.22, "lower_mark_eV": -12.4, "upper_mark_eV": -11.4}, "Y 4d": {"electrons_per_atom": 1.3, "centre_eV": -3.9, "lower_mark_eV": -5.9, "upper_mark_eV": -1.6}, "Tc 4d": {"electrons_per_atom": 4.7, "centre_eV": -4.17, "lower_mark_eV": -6.0, "upper_mark_eV": -0.2}, "O 2p": {"electrons_per_atom": 5.0, "centre_eV": -3.5, "lower_mark_eV": -5.7, "upper_mark_eV": -1.9}}, "states_at_the_fermi_level_per_eV_per_atom": 0.39, "mean_states_per_eV_per_atom_in_ranges_from_the_fermi_level": {"−1.5 to 0 eV": 0.22, "−0.3 to 0 eV": 0.59, "0 to 0.3 eV": 0.22, "0 to 1.5 eV": 0.098}, "shares_at_the_fermi_level_percent": {"Tc 4d": 55, "O 2p": 39, "Ba 5d": 3, "the rest": 2}, "states_at_the_fermi_level_per_eV_per_atom_of_its_element": {"Ba 5d": 0.058, "Y 4d": 0.025, "Tc 4d": 1.62, "O 2p": 0.26}}, "ground_state": {"method": "r²SCAN", "program": "our DFT code", "energy_above_hull_meV_per_atom": 7, "magnetic_order": "antiferromagnetic"}, "notes_on_the_results": {"notes": ["Within 1.5 eV of the Fermi level the density of states, per eV and atom and averaged over about 0.1 eV, is highest (0.63) at −0.10 eV. It stays above half of that from −0.28 to +0.13 eV. Unaveraged, it is under 0.002, as in a gap or a very light band, from about +0.25 to +1.20 eV.", "The remaining notes are on the crystal's structure and ground state.", "The Tc ions lie on a symmetry axis and, by a rough count from the net moment, may have their d level partly filled. Uniform strains that split it led to no clearly lower state, but no run started from a Jahn–Teller distortion that alternates from ion to ion. So r²SCAN could have missed a gap that needs such a distortion, or an order of the orbitals or charges.", "The ground state's Fermi level lies about 0.2 eV below a gap of about 1.0 eV, with 2 holes between them for every 30 atoms."]}, "run_times": {"this_property": ["Our DFT code, r²SCAN single point with density of states, 2 runs (30 atoms, 147 k-points, 845-point k-mesh for the density of states, spin-polarised): 2.9 to 3.4 min each on 16 vCPUs (Intel Xeon).", "Of these, the runs added for the analysis of the shells (methods run: r²SCAN) used 46 vCPU-minutes.", "Of these, the runs added for the analysis of the Fermi level (methods run: r²SCAN) used 54 vCPU-minutes.", "A calculation may also rest on runs that weren't added for it."]}}